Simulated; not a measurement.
{"what": "One Ar atom of 50 eV hits α-cristobalite SiO₂(101) with 4.9 single silanols per nm², after adding 2.5 HF per nm², along the normal, as an ion from a plasma would", "aimed_at": "point 1 of an evenly scattered sequence", "series": "Other records change one of the energy, the projectile, the angle, the aim and the surface.", "method": "Born–Oppenheimer dynamics on r²SCAN forces from plane-wave PAW DFT in VASP, at a cutoff of 400 eV, with the PAW files O_GW_new, Si_GW, H_GW, F_GW_new and Ar_GW, the Γ point, Gaussian smearing of 0.08 eV and no dipole correction. Our script moved the atoms by velocity Verlet, with a varying time step. The slab was relaxed in r²SCAN, to forces of 0.03 eV/Å, and starts at rest, with no thermal or zero-point motion. The Ar arrives as a neutral atom with 50 eV far from the surface, and stands for an ion that has been neutralised on its way in. The atoms at the slab's back are on weak springs, with friction and a mass of at least 16 daltons, so that they take up the shock as a deep solid would. Atoms over 5.1 Å to the side of the first contact have a weaker friction, which takes up what would have spread sideways, unless the projectile has touched them or they're off their sites. Spin-polarised states are tried as atoms come loose. They're also tried every 70 steps while a bond is broken. From 148 fs on, up to 32 more trials come every four steps while a recoil of B, C, N, O, S, Se, Mo or W that has been torn from its bonds has no moment, or has come back with a high spin (when a lower one is tried), and up to 20 of them every ten steps while a bond is broken and there's no spin. A torn recoil counts as loose. If a trial's state is lower, and the atom or group that gains the moment is loose, that gets the difference back as motion, having been pulled back by too high a state. Otherwise the difference is lost. Whatever comes clear of the slab is taken out of the cell, and its energy is corrected for the rest of its way by calculating it and the slab apart. The run ends 60 fs after the last atom had 1 eV or was on its way out, or at a limit of time or steps. It goes on for up to 510 fs after the hardest collision while a halogen, or a projectile heavier than He, is driven in and most of the energy is potential, since it may then rebound. This one reached its limit at 446 fs, and was continued while something was on its way out, for up to half as long again. If a bond has changed, an atom other than H is over 2 Å from its place, or the slab has gained or lost an atom, it's then relaxed with its back held, which is a sudden quench.", "surface": "The slab was cut from the bulk crystal, with two sheets of tetrahedra. Its lowest layers are held at the bulk's places, and their cut bonds are capped with H. Its top was annealed with the learned potential PET-MAD-S 1.6, and r²SCAN+rVV10 then chose among several forms. The modified layer is the lowest of 8,199 structures that a search on learned potentials tried, of which r²SCAN+rVV10 in our DFT code relaxed and ranked the best. It needn't be the form that a plasma leaves. The cell is Si₃₂O₆₄F₄H₂₀, over 163 Å², and 9.3 Å thick. Here only 40 atoms count as its back, and the rest are free. Before the impact, as judged by distance, 4 of the cell's 4 F atoms are already bonded to the host (as 4 SiF), and these molecules or ions lie loose on it: 4 H₂O.", "known_errors": "This is one trajectory, and no yield or mean. The first collision changes smoothly with the aim and the energy, but what leaves and what damage stays can change wholly with a shift of a few tenths of an Å, as a real surface's vibrations would bring. The surface is undamaged, where one under a plasma is soon disordered. The electrons stay in their ground state, so an ion's neutralisation energy and any heating of the electrons are left out. Along the part of its path that lies no more than 1 Å outside the slab, Lindhard and Scharff's formula puts the projectile's loss to them at 2.1 eV (4% of its energy), which is only a rough guide for so slow an atom, and ignores the slab's gap, which should lessen it. The usual cells' sizes and frictions were tested with the learned potential NEP89 and a ZBL repulsion, on 780 impacts of Ar at 25 to 75 eV on 13 surfaces, against cells of about 800 to 1,500 atoms, which for the amorphous ones were wider but no deeper. The projectile's fate was the same in 97%, and the energy that it kept differed by a mean 0.4% of the impact's. Where either cell lost an atom off its top, both lost as many in about 70%. The counts of broken bonds differed by 28% of their mean. This sort of impact hasn't been checked against measurements.", "doubts": ["Some of these results are doubtful; see the notes after them."], "depths": "Depths count down from the host's top, which is the highest atom of its own elements in the slab at rest, outside any loose molecule, and are negative above that. Bonds are judged by distance.", "first_atoms_near_the_line_of_flight_in_r²SCAN": [{"atom": "O", "depth_Å": 1.06, "off_the_line_by_Å": 1.3, "bonded_to": "2 Si", "its_shortest_bond_Å": 1.6, "Bader_charge_e": -1.6}, {"atom": "Si", "depth_Å": 2.12, "off_the_line_by_Å": 0.26, "bonded_to": "4 O", "its_shortest_bond_Å": 1.61, "Bader_charge_e": 3.23}, {"atom": "O", "depth_Å": 2.03, "off_the_line_by_Å": 1.37, "bonded_to": "2 Si", "its_shortest_bond_Å": 1.61, "Bader_charge_e": -1.62}, {"atom": "O", "depth_Å": 1.76, "off_the_line_by_Å": 1.74, "bonded_to": "2 Si", "its_shortest_bond_Å": 1.61, "Bader_charge_e": -1.62}], "outcome_in_r²SCAN": "The Ar is reflected, and keeps 1.06 eV (2.1% of its energy). Nothing else leaves within 473 fs. Once relaxed, atoms of the slab that have moved by over 1 Å: 2 O and 3 H (the deepest began 2.0 Å beneath the host's top), of which 1 took a like atom's place (1 with no change of bonds, as when a group turns). The furthest move is 4.19 Å. Bonds between its remaining atoms that are broken: 1 Si–O. New ones: 1 Si–O (1.76 Å).", "the_trajectory_in_r²SCAN": {"fs": 473, "steps": 430, "the_projectile's_greatest_depth_Å": 1.08, "its_closest_approaches_Å": {"F": 3.03, "H": 2.21, "O": 1.67, "Si": 1.42}, "falls_to_a_lower_electronic_state": ["0.08 eV at 80 fs"], "what_came_clear": [{"what": "Ar", "through": "the top", "clear_after_fs": 275, "kinetic_energy_far_away_eV": 1.06, "degrees_from_the_normal": 36, "turned_by_degrees": 144, "cost_of_the_rest_of_its_way_when_taken_out_eV": 0.02}], "greatest_kinetic_energy_of_one_of_the_slab's_atoms_eV": {"Si": {"in_the_trajectory": 10.92, "from_a_head-on_collision_of_two_free_atoms": 48.48}, "O": {"in_the_trajectory": 8.47, "from_a_head-on_collision_of_two_free_atoms": 40.84}, "H": {"in_the_trajectory": 0.49, "from_a_head-on_collision_of_two_free_atoms": 4.8}, "F": {"in_the_trajectory": 0.92, "from_a_head-on_collision_of_two_free_atoms": 43.68}}, "where_the_energy_is_at_the_end_eV": {"the_motion_of_all_that_left": 1.06, "the_motion_of_all_that_stayed": 5.55, "potential_energy": 12.27, "taken_up_by_friction": 31.56, "lost_in_changes_of_electronic_state": 0.08, "lost_by_the_total's_error": -0.52}, "some_steps": {"columns": ["fs", "the projectile's depth, Å", "its kinetic energy, eV", "its nearest atom, Å", "the slab's kinetic energy, eV", "the potential energy, eV"], "rows": [[0.8, -3.53, 50.01, "O 3.35", 0.0, 0.0], [5.0, -2.88, 49.95, "O 2.93", 0.0, 0.04], [9.2, -2.23, 49.8, "O 2.61", 0.0, 0.18], [13.4, -1.58, 49.53, "O 2.45", 0.02, 0.43], [17.6, -0.94, 48.87, "O 2.37", 0.07, 1.02], [21.8, -0.29, 45.36, "O 1.89", 0.32, 4.26], [26.2, 0.32, 35.6, "O 1.67", 2.79, 11.52], [32.1, 0.93, 10.23, "Si 1.42", 13.86, 25.92], [50.3, 0.94, 2.3, "Si 2.25", 22.36, 25.03], [128.3, -0.39, 1.09, "F 3.03", 10.05, 28.24], [208.8, -1.85, 1.1, "F 3.15", 10.92, 20.88], [262.2, -2.85, 1.08, "F 3.49", 9.03, 18.68], [302.3, null, null, null, 7.84, 16.76], [464.2, null, null, null, 5.2, 12.88]]}}, "the_hardest_collision": {"about": "The step with the greatest force on the projectile, before anything had left. Its potential energy counts from the slab at rest and the projectile far away, and is a single point in each method on r²SCAN's structures.", "fs": 32.1, "depth_Å": 0.93, "nearest_atom": "Si", "distance_Å": 1.42, "r²SCAN_force_eV_per_Å": 69.9, "the_projectile's_kinetic_energy_eV": 10.23, "potential_energy_eV": {"r²SCAN": 25.92, "r²SCAN+rVV10": 25.75, "PBEsol": 25.1, "RPBE": 26.89}, "the_methods'_spread": "1.79 eV, which is 4% of the impact's energy"}, "afterwards": {"about": "The slab was relaxed in r²SCAN to forces of 0.07 eV/Å, which can leave a few tenths of an eV of strain. The lasting energy is that of this slab, and of each atom or group that was taken out, relaxed and at rest, over the untouched slab's and the free projectile's. The other methods' are single points on r²SCAN's structures.", "lasting_energy_eV (negative is downhill)": {"r²SCAN": 4.73, "r²SCAN+rVV10": 4.77, "PBEsol": 4.31, "RPBE": 4.19}, "methods_on_its_sign": "they agree", "starting_places_with_no_like_atom_within_1_Å": "2 O and 2 H", "the_furthest_moves_of_over_1_Å": ["O from 1.26 -0.53 -2.03 to 4.96 0.61 -0.43", "H from 0.46 2.37 0.84 to 0.66 1.52 2.19", "H from 1.86 2.79 1.30 to 0.37 2.54 1.06", "H from 4.19 -0.81 0.84 to 4.94 -1.08 1.74", "O from 5.03 -1.17 1.19 to 5.90 -1.13 1.70"]}, "starting_structure": {"about": "36 atoms at and beneath the first contact, relaxed in r²SCAN. All places are in Cartesian Å, with x and y from the aim, and z from the host's top. The line of flight crosses x = y = 0 at z = 3.37.", "cell": [[-2.052, 12.692, 0.0], [-12.857, 0.0, 0.0], [0.0, 0.0, 23.3]], "r²SCAN_gap_on_these_k-points_eV": 6.48, "atoms": ["H 1.86 2.79 1.30", "O 1.31 2.00 1.19", "H 0.46 2.37 0.84", "H 4.19 -0.81 0.84", "H 2.23 0.90 0.43", "H -1.50 4.07 0.43", "F -2.60 -2.09 0.36", "O 2.87 0.25 0.00", "O -0.86 3.43 0.00", "O -1.18 -0.53 -1.06", "O 2.55 -3.71 -1.06", "Si -2.45 -1.51 -1.11", "Si 1.28 -4.69 -1.11", "O -3.80 -0.72 -1.50", "O -0.07 -3.89 -1.50", "Si 2.77 -0.14 -1.56", "Si -0.96 3.03 -1.56", "O -0.01 1.74 -1.76", "O 3.72 -1.44 -1.76", "O 1.26 -0.53 -2.03", "O -2.47 2.64 -2.04", "Si -0.19 0.18 -2.12", "Si 3.54 -3.00 -2.12", "O -2.28 -2.73 -2.16", "O 3.12 3.62 -2.16", "O 3.33 1.02 -2.55", "O -0.40 4.19 -2.55", "Si -1.28 -3.93 -2.58", "Si 4.12 2.42 -2.58", "O -0.85 -0.01 -3.59", "O 2.88 -3.18 -3.59", "O -0.73 -3.68 -4.08", "O 0.66 1.54 -5.06", "Si -0.65 0.59 -5.08", "O -1.95 1.45 -5.52", "O 1.78 -1.73 -5.52"]}, "notes_on_the_results": {"doubts": ["The run reached its limit of steps at 446 fs, and was stopped at 473, while an atom was still fast or loose or might rebound, so more might yet have happened."]}, "run_times": ["r²SCAN relaxation in VASP (120 atoms): 1,213 s on 32 vCPUs (AMD EPYC).", "single points of a free atom or molecule in VASP, in several spin states (r²SCAN) (1 atoms): 32 s on 16 vCPUs (AMD EPYC).", "a leg of a r²SCAN trajectory in VASP, 9 runs (121 atoms): 1,898 to 10,212 s each on 32 vCPUs (AMD EPYC, Intel Xeon).", "single points in VASP (r²SCAN, r²SCAN+rVV10, PBEsol, RPBE), 3 runs (120 to 121 atoms): 225 to 338 s each on 32 vCPUs (AMD EPYC, Intel Xeon).", "single points of a free atom or molecule in VASP, in several spin states (r²SCAN, r²SCAN+rVV10, PBEsol, RPBE) (1 atoms): 54 s on 16 vCPUs (AMD EPYC).", "r²SCAN relaxation in VASP, after an impact, 2 runs (120 atoms): 2,348 to 2,388 s each on 32 vCPUs (AMD EPYC, Intel Xeon).", "r²SCAN single point in VASP, with Bader's charges by critic2 (120 atoms): 173 s on 32 vCPUs (AMD EPYC)."]}